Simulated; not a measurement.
{"material": "I-42d MgGeAs₂(100) on P-3m1 PtS₂(0001)", "family": "junctions of semiconductors and insulators", "design": {"substrate": "PtS2", "film": "MgGeAs2", "fit": 1}, "method": "One abrupt interface between two stoichiometric slabs in vacuum, at 0 K, with the film strained to the substrate. Indices are on the axes of each space group's standard setting. Each crystal was relaxed beforehand in r²SCAN+rVV10 in VASP. The learned potential PET-MAD ranked its faces and endings, and with D3 chose the arrangement, and but for magnetic metals and some other magnets set the film's thinning and inner displacements and each slab's far face, which DFT holds as they are. r²SCAN+rVV10 in our DFT code (PAW, 480 eV, dipole correction) relaxed up to 6 Å on each side of the interface, and the same atoms of each slab alone, for up to three pairs of endings. The values are those of the pair with the highest work of separation less the cost of its two cuts, which is the potential's less what the bare slabs gain in DFT. Band edges are those of the unstrained bulk crystals in HSE06, plus any spin–orbit shift from r²SCAN in VASP, lined up by the atoms' potentials in each slab's middle, and followed to the interface along any field there.", "check_against_measurements": {"summary": "The valence offsets were compared with published measurements on 103 pairs, whatever face was measured, and the conduction offsets on 40, many of them derived from measured gaps. They were 0.91 and 0.93 eV off (root mean square). Half of the valence offsets were within 0.38 eV, but 19 missed by over 1 eV, and the worst by 3.9 eV. Sorted afterwards, those with a face that is said to be made neutral by a partly filled plane, or with a warning of a field, did no better than predicting no change, and those with a gap of over 6 eV were about 1.2 eV off. The work and the dipole are unchecked. About a fifth of the library was added after this comparison: most of its magnets, ordered alloys and semimetals, every crystal of over 24 atoms, and those with Pr, Nd or a noble gas.", "properties": {"valence offset": {"bar": "missed, with a mean error in a change of 0.92 eV, against a bar of 0.35 and 1.76 for predicting no change", "least_change_taken_as_resolved": "0.95 eV"}, "conduction offset": {"bar": "missed, with a mean error in a change of 0.70 eV, against a bar of 0.35 and 1.42 for predicting no change", "least_change_taken_as_resolved": "0.95 eV"}}}, "warnings": ["Nothing tests how far the two crystals would react in time, or whether this interface could be grown. Other faces, endings or oxygen contents can give very different values."], "caution": "Some of these results are doubtful; see the notes after them.", "substrate": {"formula": "PtS2", "space_group": "P-3m1", "lattice_lengths_A": [3.556, 3.556, 5.094], "face": "(0001)", "cells_in_the_ending": 1, "outer_planes_before_relaxing": "S, Pt at 1.2 Å, S at 2.5 Å", "on_the_relaxed_bare_face": "each element's outermost atom lies at a depth of 0.0 Å for S and 1.2 Å for Pt", "hse06_gap_eV": 1.2, "r2scan_rvv10_gap_without_spin_orbit_coupling_eV": 0.73, "spin_orbit_coupling_included": true, "bare_ionisation_energy_eV": 5.98, "bare_electron_affinity_eV": 4.78}, "film": {"formula": "MgGeAs2", "space_group": "I-42d", "lattice_lengths_A": [5.944, 5.944, 11.071], "face": "(100)", "cells_in_the_ending": 1, "outer_planes_before_relaxing": "As₂, Mg₂Ge₂ at 1.5 Å, As₄ at 3.0 Å (the cut goes through a plane of As₄, and leaves it partly filled, with As₂)", "on_the_relaxed_bare_face": "each element's outermost atom lies at a depth of 0.0 Å for As, 1.4 Å for Ge and 1.7 Å for Mg", "note": "The lattice lengths are the unstrained crystal's, and the bare levels the strained film's.", "hse06_gap_eV": 1.51, "r2scan_rvv10_gap_without_spin_orbit_coupling_eV": 1.25, "spin_orbit_coupling_included": true, "bare_ionisation_energy_eV": 5.35, "bare_electron_affinity_eV": 3.83}, "fit": "1 cell of MgGeAs₂(100) on 6 of PtS₂(0001), with [010] along [1-100], in 65.7 Å² and 154 atoms; the film is strained by +3.6% and −3.6% in the plane and +0.3% along its normal", "values": {"valence_offset_eV": -0.11, "conduction_offset_eV": 0.2, "work_of_separation_J_per_m2": 0.39, "shortest_distance_across_A": 2.49, "interface_dipole_eV": -0.75, "alignment": "between types I and II, as the two valence edges are nearly level"}, "standard_errors": {}, "definitions": {"valence_offset_eV": "The film's valence edge less the substrate's.", "conduction_offset_eV": "The film's conduction edge less the substrate's.", "work_of_separation_J_per_m2": "The energy to part the interface into two relaxed slabs, with the film still strained.", "shortest_distance_across_A": "The shortest distance between an atom of the substrate and one of the film.", "interface_dipole_eV": "How far joining raises the film's levels against the substrate's, from where a common vacuum level puts them."}, "search": ["the learned potential PET-MAD, with D3's dispersion, relaxed 32 placings of 2 pairs of endings, and has a work of separation of 0.59 J/m² for this one", "PtS₂ ends, before relaxing and in one cell of its face, in S, Pt at 1.2 Å, S at 2.5 Å", "MgGeAs₂ ends, before relaxing and in one cell of its face, in As₂, Mg₂Ge₂ at 1.5 Å, As₄ at 3.0 Å (the cut goes through a plane of As₄, and leaves it partly filled, with As₂)"], "other_endings": ["in the same DFT with MgGeAs₂ ending in MgGe, As₄ at 1.5 Å, Mg₂Ge₂ at 3.0 Å (the cut goes through a plane of Mg₂Ge₂, and leaves it partly filled, with MgGe), which ranks 0.05 J/m² behind: valence offset +0.67 eV, conduction offset +0.99 eV, dipole −0.53 eV and work of separation 0.37 J/m², with a bare ionisation energy of 4.78 eV for MgGeAs₂ and Ge–S nearest across (its joined cell's furthest atom, of Ge, moved 1.01 Å; less sure, for a rearranged bare slab)"], "bonding": "shortest distance across 2.49 Å (As–S, the film's atom first); contacts within 1.17 times their covalent radii and 0.7 Å of both atoms' shortest: As–S 1.5 per nm² at 2.49 Å, Mg–S 3.0 per nm² at 2.60–2.65 Å", "structure": {"cell_A": [[0.0, 6.159, 0.0], [-10.668, 0.0, 0.0], [0.0, 0.0, 61.44]], "symbols": "S Pt S S Pt S S Pt S S Pt S S Pt S S Pt S S Pt S S Pt S S Pt S S Pt S S Pt S S Pt S S Pt S S Pt S S Pt S S Pt S S Pt S S Pt S S Pt S S Pt S S Pt S S Pt S S Pt S S Pt S S Pt S S Pt S S Pt S S Pt S S Pt S S Pt S As As Mg Mg Ge Ge As As As As Mg Mg Ge Ge As As As As Mg Mg Ge Ge As As As As Mg Mg Ge Ge As As As As Mg Mg Ge Ge As As As As Mg Mg Ge Ge As As As As Mg Mg Ge Ge As As As As Mg Mg Ge Ge As As", "substrate_atoms": 90, "positions_from_the_learned_potential_A": [[-5.34, 1.02, 6.7], [-7.12, 6.15, 7.94], [-7.12, 2.05, 9.15], [-5.33, 1.03, 11.78], [-7.11, -0.0, 13.01], [-7.11, 2.05, 14.23], [-5.33, 1.03, 16.88], [-7.11, -0.0, 18.1], [-7.11, 2.05, 19.33], [-5.33, 1.03, 21.97], [-7.11, -0.0, 23.2], [-7.11, 2.05, 24.42], [-5.37, 1.09, 27.18], [-7.12, 0.04, 28.45], [-7.15, 2.12, 29.71], [-7.12, 4.1, 6.7], [-8.89, 3.07, 7.94], [-8.89, 5.13, 9.15], [-7.11, 4.11, 11.78], [-8.89, 3.08, 13.01], [-8.89, 5.13, 14.23], [-7.11, 4.11, 16.88], [-8.89, 3.08, 18.1], [-8.89, 5.13, 19.33], [-7.11, 4.11, 21.97], [-8.89, 3.08, 23.2], [-8.89, 5.13, 24.42], [-7.1, 4.18, 27.19], [-8.9, 3.1, 28.34], [-8.92, 5.14, 29.58], [-1.78, 1.02, 6.7], [-3.56, 6.15, 7.94], [-3.56, 2.05, 9.15], [-1.78, 1.03, 11.78], [-3.56, -0.0, 13.01], [-3.56, 2.05, 14.23], [-1.78, 1.03, 16.88], [-3.56, -0.0, 18.1], [-3.56, 2.05, 19.33], [-1.78, 1.03, 21.97], [-3.56, -0.0, 23.2], [-3.56, 2.05, 24.42], [-1.79, 1.0, 27.06], [-3.55, 0.02, 28.32], [-3.54, 2.06, 29.56], [-3.56, 4.1, 6.7], [-5.34, 3.07, 7.94], [-5.34, 5.13, 9.15], [-3.56, 4.11, 11.78], [-5.33, 3.08, 13.01], [-5.33, 5.13, 14.23], [-3.56, 4.11, 16.88], [-5.33, 3.08, 18.1], [-5.33, 5.13, 19.33], [-3.56, 4.11, 21.97], [-5.33, 3.08, 23.2], [-5.33, 5.13, 24.42], [-3.6, 4.1, 27.12], [-5.33, 3.12, 28.43], [-5.28, 5.18, 29.68], [-8.89, 1.02, 6.7], [-0.0, 6.15, 7.94], [-0.0, 2.05, 9.15], [-8.89, 1.03, 11.78], [0.0, 0.0, 13.01], [-0.0, 2.05, 14.23], [-8.89, 1.03, 16.88], [0.0, 0.0, 18.1], [-0.0, 2.05, 19.33], [-8.89, 1.03, 21.97], [0.0, 0.0, 23.2], [-0.0, 2.05, 24.42], [-8.83, 1.03, 27.13], [-10.67, 6.15, 28.26], [-0.01, 2.01, 29.49], [-0.0, 4.1, 6.7], [-1.78, 3.07, 7.94], [-1.78, 5.13, 9.15], [-0.0, 4.11, 11.78], [-1.78, 3.08, 13.01], [-1.78, 5.13, 14.23], [-0.0, 4.11, 16.88], [-1.78, 3.08, 18.1], [-1.78, 5.13, 19.33], [-0.0, 4.11, 21.97], [-1.78, 3.08, 23.2], [-1.78, 5.13, 24.42], [-10.65, 4.07, 27.06], [-1.78, 3.07, 28.27], [-1.77, 5.12, 29.45], [-4.27, 4.33, 54.74], [-5.85, 0.07, 54.57], [-9.2, 3.0, 52.68], [-2.58, 5.17, 52.95], [-5.0, 2.37, 53.2], [-7.58, 5.06, 53.22], [-6.25, 3.75, 51.61], [-8.7, 0.6, 51.8], [-3.39, 1.15, 51.79], [-0.72, 3.95, 51.57], [-4.78, 5.51, 50.24], [-7.57, 2.24, 50.05], [-10.1, 5.55, 50.22], [-2.07, 2.41, 50.2], [-0.75, 0.88, 48.84], [-3.42, 3.79, 48.69], [-8.76, 4.13, 48.7], [-6.09, 0.88, 48.55], [-10.08, 2.42, 47.21], [-2.1, 5.5, 47.2], [-4.76, 2.42, 47.21], [-7.42, 5.5, 47.2], [-6.09, 3.96, 45.86], [-8.75, 0.71, 45.71], [-3.42, 1.05, 45.71], [-0.75, 3.96, 45.57], [-4.74, 5.5, 44.22], [-7.43, 2.42, 44.22], [-10.1, 5.5, 44.22], [-2.08, 2.42, 44.22], [-0.75, 0.88, 42.88], [-3.42, 3.79, 42.73], [-8.76, 4.13, 42.73], [-6.09, 0.88, 42.58], [-10.08, 2.42, 41.24], [-2.1, 5.5, 41.24], [-4.76, 2.42, 41.24], [-7.42, 5.5, 41.24], [-6.09, 3.96, 39.9], [-8.75, 0.71, 39.75], [-3.42, 1.05, 39.75], [-0.75, 3.96, 39.6], [-4.74, 5.5, 38.26], [-7.43, 2.42, 38.26], [-10.1, 5.5, 38.26], [-2.08, 2.42, 38.26], [-0.75, 0.88, 36.92], [-3.42, 3.79, 36.77], [-8.76, 4.13, 36.77], [-6.09, 0.88, 36.62], [-9.86, 2.28, 35.44], [-2.31, 5.68, 35.4], [-4.85, 2.46, 35.23], [-7.38, 5.47, 35.24], [-6.22, 3.88, 33.75], [-8.64, 0.78, 33.74], [-3.85, 0.75, 33.76], [-0.85, 3.85, 34.23], [-4.47, 5.02, 32.09], [-7.95, 2.65, 32.09], [-0.08, 6.0, 33.1], [-2.16, 3.41, 32.21], [-2.07, 0.96, 32.07], [-10.4, 3.96, 31.92]], "relaxed_positions_A": [[-5.34, 1.02, 6.7], [-7.12, 6.15, 7.94], [-7.12, 2.05, 9.15], [-5.33, 1.03, 11.78], [-7.11, 0.0, 13.01], [-7.11, 2.05, 14.23], [-5.33, 1.03, 16.88], [-7.11, 0.0, 18.1], [-7.11, 2.05, 19.33], [-5.33, 1.03, 21.97], [-7.11, 0.0, 23.2], [-7.11, 2.05, 24.42], [-5.27, 1.15, 27.08], [-7.12, 0.02, 28.39], [-7.13, 2.1, 29.65], [-7.12, 4.1, 6.7], [-8.89, 3.07, 7.94], [-8.89, 5.13, 9.15], [-7.11, 4.11, 11.78], [-8.89, 3.08, 13.01], [-8.89, 5.13, 14.23], [-7.11, 4.11, 16.88], [-8.89, 3.08, 18.1], [-8.89, 5.13, 19.33], [-7.11, 4.11, 21.97], [-8.89, 3.08, 23.2], [-8.89, 5.13, 24.42], [-7.12, 4.17, 27.18], [-8.9, 3.05, 28.31], [-9.03, 5.05, 29.62], [-1.78, 1.02, 6.7], [-3.56, 6.15, 7.94], [-3.56, 2.05, 9.15], [-1.78, 1.03, 11.78], [-3.56, 0.0, 13.01], [-3.56, 2.05, 14.23], [-1.78, 1.03, 16.88], [-3.56, 0.0, 18.1], [-3.56, 2.05, 19.33], [-1.78, 1.03, 21.97], [-3.56, 0.0, 23.2], [-3.56, 2.05, 24.42], [-1.79, 0.99, 27.03], [-3.54, 0.02, 28.3], [-3.54, 2.06, 29.55], [-3.56, 4.1, 6.7], [-5.34, 3.07, 7.94], [-5.34, 5.13, 9.15], [-3.56, 4.11, 11.78], [-5.33, 3.08, 13.01], [-5.33, 5.13, 14.23], [-3.56, 4.11, 16.88], [-5.33, 3.08, 18.1], [-5.33, 5.13, 19.33], [-3.56, 4.11, 21.97], [-5.33, 3.08, 23.2], [-5.33, 5.13, 24.42], [-3.58, 4.11, 27.1], [-5.31, 3.12, 28.38], [-5.28, 5.18, 29.65], [-8.89, 1.02, 6.7], [-0.0, 6.15, 7.94], [-0.0, 2.05, 9.15], [-8.89, 1.03, 11.78], [0.0, 0.0, 13.01], [0.0, 2.05, 14.23], [-8.89, 1.03, 16.88], [0.0, 0.0, 18.1], [0.0, 2.05, 19.33], [-8.89, 1.03, 21.97], [0.0, 0.0, 23.2], [0.0, 2.05, 24.42], [-8.83, 0.98, 27.11], [-10.68, 6.12, 28.23], [-0.01, 1.99, 29.48], [-0.0, 4.1, 6.7], [-1.78, 3.07, 7.94], [-1.78, 5.13, 9.15], [0.0, 4.11, 11.78], [-1.78, 3.08, 13.01], [-1.78, 5.13, 14.23], [0.0, 4.11, 16.88], [-1.78, 3.08, 18.1], [-1.78, 5.13, 19.33], [0.0, 4.11, 21.97], [-1.78, 3.08, 23.2], [-1.78, 5.13, 24.42], [-10.65, 4.03, 27.02], [-1.78, 3.06, 28.26], [-1.77, 5.1, 29.47], [-4.39, 4.33, 54.77], [-5.97, 0.07, 54.6], [-9.32, 3.0, 52.71], [-2.7, 5.17, 52.98], [-5.12, 2.38, 53.22], [-7.69, 5.06, 53.25], [-6.36, 3.75, 51.64], [-8.81, 0.6, 51.83], [-3.5, 1.15, 51.82], [-0.83, 3.96, 51.6], [-4.89, 5.51, 50.27], [-7.68, 2.24, 50.08], [-10.22, 5.55, 50.24], [-2.19, 2.41, 50.22], [-0.87, 0.88, 48.87], [-3.53, 3.79, 48.72], [-8.87, 4.13, 48.72], [-6.2, 0.88, 48.58], [-10.19, 2.42, 47.23], [-2.21, 5.5, 47.23], [-4.88, 2.42, 47.23], [-7.53, 5.5, 47.23], [-6.2, 3.96, 45.89], [-8.87, 0.71, 45.74], [-3.54, 1.06, 45.74], [-0.87, 3.96, 45.59], [-4.86, 5.5, 44.25], [-7.55, 2.42, 44.25], [-10.21, 5.5, 44.25], [-2.2, 2.42, 44.25], [-0.87, 0.88, 42.91], [-3.53, 3.79, 42.76], [-8.87, 4.13, 42.76], [-6.2, 0.88, 42.61], [-10.19, 2.42, 41.27], [-2.21, 5.5, 41.27], [-4.88, 2.42, 41.27], [-7.53, 5.5, 41.27], [-6.2, 3.96, 39.93], [-8.87, 0.71, 39.78], [-3.54, 1.06, 39.78], [-0.87, 3.96, 39.63], [-4.86, 5.5, 38.29], [-7.55, 2.42, 38.29], [-10.21, 5.5, 38.29], [-2.2, 2.42, 38.29], [-0.87, 0.88, 36.94], [-3.53, 3.79, 36.8], [-8.87, 4.13, 36.8], [-6.2, 0.88, 36.65], [-10.04, 2.33, 35.37], [-2.51, 5.72, 35.47], [-4.91, 2.43, 35.25], [-7.48, 5.48, 35.26], [-6.25, 3.9, 33.79], [-8.7, 0.82, 33.76], [-3.9, 0.78, 33.69], [-0.95, 4.07, 34.37], [-4.39, 4.91, 32.08], [-7.98, 2.68, 32.09], [0.01, 5.84, 33.02], [-2.02, 3.43, 32.28], [-2.0, 0.98, 32.15], [-10.33, 4.0, 31.47]], "largest_force_eV_per_A": 0.071}, "notes_on_the_results": {"known_limit": "Our DFT code often warns that a k-mesh, which is shifted off Γ, lacks the crystal's symmetry. For 107 bulk crystals with that warning, the HSE06 gaps were within 0.1 eV of VASP's. Its effect on the slabs is untested. ", "warnings": ["MgGeAs₂'s bare levels, and so the dipole, are those of its partly filled plane, and may be far from a real surface's. So may the line-up, where the crystals hardly bond.", "The joined cell has rearranged, moving an atom of As in MgGeAs₂ by 1.6 Å, and another search could end elsewhere."]}, "run_times": ["structure search with the learned potential PET-MAD and D3 (154 atoms): 404 s on 16 vCPUs (AMD EPYC).", "r²SCAN+rVV10 potentials and edges of a bulk crystal in our DFT code, 2 runs (3 to 8 atoms): 4 to 6 s each on 16 vCPUs (AMD EPYC).", "HSE06 band edges of a bulk crystal in our DFT code, 2 runs (3 to 8 atoms): 6 to 21 s each on 16 vCPUs (AMD EPYC, Intel Xeon).", "r²SCAN+rVV10 relaxation of a slab in our DFT code, 5 runs (64 to 154 atoms): 29 to 2,221 s each on 16 vCPUs (AMD EPYC).", "r²SCAN+rVV10 single point of a slab in our DFT code, 5 runs (64 to 154 atoms): 23 to 298 s each on 16 vCPUs (AMD EPYC, Intel Xeon)."]}